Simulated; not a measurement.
{"formula": "TiNi12Si3", "space_group": "P4/mmm", "property": "Bader charges", "method": {"name": "r²SCAN, with Bader's analysis of the density", "program": "our DFT code", "known_error": "In our tests on over 100 crystals, our DFT code's and VASP's mean charges of an element differed by 0.01 e in the median, and by about 0.3 e at most, in perchlorates, where our DFT code's match a calculation with all the electrons."}, "notes": ["Sites are numbered by element in the order of the structure's list, and are given only where an element's atoms differ by 0.05 e or more.", "A Bader charge is not an oxidation state: in a salt it's usually smaller, and in an alloy it also counts how the atoms share the space.", "Our own script averages the atoms' charges, and gives any maximum of the density on a bond between two like atoms of a non-metal or metalloid to those atoms.", "Electrons between the atoms, as in an electride, count as an atom's unless the density has a maximum there."], "values": {"mean_charges_e": {"Ti": 1.45, "Ni": -0.23, "Si": 0.44}, "charges_of_unlike_sites_e": {"Ni1": -0.49, "Ni2": -0.13, "Ni3": -0.14, "Ni4": -0.31, "Ni5": -0.16}, "mean_basin_volumes_Å3": {"Ti": 8.7, "Ni": 10.8, "Si": 10.8}}, "structure": {"cell": {"a": 3.499, "c": 13.908}, "sites": [["Ti", "1a", 0, 0, 0], ["Ni", "1c", 0.5, 0.5, 0], ["Ni", "1d", 0.5, 0.5, 0.5], ["Ni", "2h", 0.5, 0.5, 0.2541], ["Ni", "4i", 0, 0.5, 0.1309], ["Ni", "4i", 0, 0.5, 0.3766], ["Si", "1b", 0, 0, 0.5], ["Si", "2g", 0, 0, 0.2534]], "relaxed_in": "r²SCAN", "starting_structure": "a guess, made by putting other elements into another crystal's structure, and relaxing or resizing it with learned potentials"}, "ground_state": {"method": "r²SCAN", "program": "our DFT code", "energy_above_hull_meV_per_atom": 5, "magnetic_order": "none"}, "run_times": {"this_property": ["Our DFT code, r²SCAN single point with Bader charges (16 atoms, 1,350 k-points): 55 s on 16 vCPUs (Intel Xeon)."]}}